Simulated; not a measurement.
{"material": "P6₃/mmc PtSb(10-10) on R-3m KHoS₂(10-14)", "family": "metals on semiconductors and insulators", "design": {"substrate": "KHoS2", "film": "PtSb", "fit": 1}, "method": "One abrupt interface between two stoichiometric slabs in vacuum, at 0 K, with the film strained to the substrate. Indices are on the axes of each space group's standard setting. Each crystal was relaxed beforehand in r²SCAN+rVV10 in VASP. The learned potential PET-MAD ranked its faces and endings, and with D3 chose the arrangement, and but for magnetic metals and some other magnets set the film's thinning and inner displacements and each slab's far face, which DFT holds as they are. r²SCAN+rVV10 in our DFT code (PAW, 480 eV, dipole correction) relaxed up to 6 Å on each side of the interface, and the same atoms of each slab alone, for up to three pairs of endings. The values are those of the pair with the highest work of separation less the cost of its two cuts, which is the potential's less what the bare slabs gain in DFT. Band edges are those of the unstrained bulk crystals in HSE06, plus any spin–orbit shift from r²SCAN in VASP, lined up by the atoms' potentials in each slab's middle, and followed to the interface along any field there.", "check_against_measurements": {"summary": "The barriers were compared with published measurements on 249 pairs, whatever face was measured and with a pair's two barriers related by its measured gap, and were 0.45 eV off for electrons and 0.53 for holes (root mean square), with the largest misses on wide gaps. Their differences between two substrates under one metal beat predicting none, though for electrons only narrowly without the gaps of over 5 eV, but those between two metals on one substrate didn't: they were 0.44 eV off against 0.38, though 70% of those measured at 0.2 eV or more had the right sign. The works were compared with those of 62 pairs, mostly from liquid drops on ceramics or glass and then raised by 28% (the median by which the solid metals' calculated surface energies exceed their liquids' measured surface tensions), and were 0.76 J/m² too high on average, most of all on nitrides, SiC and diamond, and their differences were worse than predicting none (1.04 against 0.54 J/m²). The dipole is unchecked. Where two metals' barriers were calculated to differ by 0.65 eV or more, the measured difference was typically a third of that, so a ranking of metals is the calculation's, and may not hold in real contacts. The 25 electron barriers that were calculated at 0.6 eV or less, with 1.5 eV or more for holes, were 0.5 eV too low on average. About a fifth of the library was added after this comparison: most of its magnets, ordered alloys and semimetals, every crystal of over 24 atoms, and those with Pr, Nd or a noble gas. Eleven electron barriers with those metals, seven of them Cr's, were then 0.77 eV off, or 0.43 without Cr on BN, which was 2.2 eV too low. Three more were stopped unfinished.", "properties": {"electron barrier": {"bar": "missed, with an error in a change of substrate of 0.63 eV, against a bar of 0.40 and 1.31 for predicting no change", "least_change_taken_as_resolved": "0.65 eV"}, "hole barrier": {"bar": "missed, with an error in a change of substrate of 0.80 eV, against a bar of 0.40 and 1.71 for predicting no change", "least_change_taken_as_resolved": "0.8 eV"}}, "failed": {"a barrier's change between two metals on one substrate": "an error of 0.44 eV, against a bar of 0.40 and 0.38 for predicting no change", "work of separation": "an error in a change of 1.04 J/m², against a bar of 0.45 and 0.54 for predicting no change"}}, "known_limit": "Against measurements of liquid metals on crystals with a gap, this method's works of separation did worse than predicting no change. They are those of ideal, clean faces, and can be many times the measured ones, above all on diamond, SiC and nitrides. Where our DFT code holds a lanthanide's 4f shell in the core, it uses pslibrary's PAW files with an added f projector. That projector was set by agreement with VASP, so a repeat in VASP isn't wholly independent.", "warnings": ["The 4f electrons of Ho are held in the core, as for a trivalent atom, by pslibrary's PAW files with an added f projector that was set by agreement with VASP.", "Nothing tests how far the two crystals would react in time, or whether this interface could be grown. Other faces, endings or oxygen contents can give very different values."], "substrate": {"formula": "KHoS2", "space_group": "R-3m", "lattice_lengths_A": [4.0, 4.0, 21.816], "face": "(10-14)", "cells_in_the_ending": 1, "outer_planes_before_relaxing": "KHoS, S at 0.4 Å, KHoS at 3.0 Å", "on_the_relaxed_bare_face": "each element's outermost atom lies at a depth of 0.0 Å for K, 0.0 Å for S and 0.4 Å for Ho", "hse06_gap_eV": 3.18, "r2scan_rvv10_gap_without_spin_orbit_coupling_eV": 2.65, "spin_orbit_coupling_included": true, "bare_ionisation_energy_eV": 5.36, "bare_electron_affinity_eV": 2.18}, "film": {"formula": "PtSb", "space_group": "P6_3/mmc", "lattice_lengths_A": [4.16, 4.16, 5.52], "face": "(10-10)", "cells_in_the_ending": 1, "outer_planes_before_relaxing": "Sb, Pt₂ at 1.2 Å, Sb at 2.4 Å", "on_the_relaxed_bare_face": "each element's outermost atom lies at a depth of 0.0 Å for Sb and 1.2 Å for Pt", "note": "The lattice lengths are the unstrained crystal's, and the bare levels the strained film's.", "bare_work_function_eV": 4.69}, "fit": "3 cells of PtSb(10-10) on 2 of KHoS₂(10-14), with [1-210] along [1-210], in 68.9 Å² and 104 atoms; the film is strained by +4.0% and −3.9% in the plane and +0.1% along its normal", "values": {"electron_barrier_eV": 1.38, "hole_barrier_eV": 1.8, "work_of_separation_J_per_m2": 0.42, "shortest_distance_across_A": 2.52, "interface_dipole_eV": 1.13}, "standard_errors": {}, "definitions": {"electron_barrier_eV": "The substrate's conduction edge less the Fermi level.", "hole_barrier_eV": "The Fermi level less the substrate's valence edge.", "work_of_separation_J_per_m2": "The energy to part the interface into two relaxed slabs, with the film still strained.", "shortest_distance_across_A": "The shortest distance between an atom of the substrate and one of the film.", "interface_dipole_eV": "How far joining raises the film's levels against the substrate's, from where a common vacuum level puts them."}, "search": ["the learned potential PET-MAD, with D3's dispersion, relaxed 32 placings, and has a work of separation of 0.55 J/m² for this one", "KHoS₂ ends, before relaxing and in one cell of its face, in KHoS, S at 0.4 Å, KHoS at 3.0 Å", "PtSb ends, before relaxing and in one cell of its face, in Sb, Pt₂ at 1.2 Å, Sb at 2.4 Å", "the potential has no spin, and was given Y in place of Ho"], "other_endings": [], "bonding": "shortest distance across 2.52 Å (Sb–S, the film's atom first); contacts within 1.17 times their covalent radii and 0.7 Å of both atoms' shortest: Sb–S 1.5 per nm² at 2.52 Å, Pt–Ho 1.5 per nm² at 3.18 Å, Sb–K 2.9 per nm² at 3.40–3.41 Å, Pt–K 2.9 per nm² at 3.65 Å", "structure": {"cell_A": [[4.0, 0.0, 0.0], [0.0, 17.229, 0.0], [0.0, 0.0, 48.0]], "symbols": "S K Ho S S K Ho S S K Ho S S K Ho S S K Ho S S K Ho S S K Ho S S K Ho S S K Ho S S K Ho S S K Ho S S K Ho S S K Ho S S K Ho S Sb Pt Pt Sb Sb Pt Pt Sb Sb Pt Pt Sb Sb Pt Pt Sb Sb Pt Pt Sb Sb Pt Pt Sb Sb Pt Pt Sb Sb Pt Pt Sb Sb Pt Pt Sb Sb Pt Pt Sb Sb Pt Pt Sb Sb Pt Pt Sb", "substrate_atoms": 56, "positions_from_the_learned_potential_A": [[2.0, 8.48, 7.39], [0.01, 6.0, 7.39], [0.0, 1.61, 7.78], [2.0, 3.52, 7.74], [0.0, 1.72, 10.42], [2.0, 7.89, 10.5], [2.0, 3.64, 10.49], [4.0, 5.49, 10.67], [2.0, 3.63, 13.27], [4.0, 1.19, 13.46], [4.0, 5.49, 13.46], [2.0, 7.36, 13.64], [4.0, 5.49, 16.2], [2.0, 3.04, 16.38], [2.0, 7.35, 16.38], [4.0, 0.6, 16.56], [2.0, 7.34, 19.12], [4.0, 4.9, 19.3], [4.0, 0.59, 19.3], [2.0, 2.46, 19.49], [4.0, 0.57, 22.12], [2.0, 6.75, 22.17], [2.0, 2.46, 22.24], [4.0, 4.3, 22.46], [1.99, 2.53, 25.05], [4.0, 0.03, 25.54], [4.0, 4.59, 25.26], [2.0, 6.26, 25.17], [2.0, 17.09, 7.39], [0.01, 14.62, 7.39], [0.0, 10.22, 7.78], [2.0, 12.14, 7.74], [0.0, 10.34, 10.42], [2.0, 16.5, 10.5], [2.0, 12.26, 10.49], [4.0, 14.11, 10.67], [2.0, 12.24, 13.27], [4.0, 9.8, 13.46], [4.0, 14.11, 13.46], [2.0, 15.97, 13.64], [4.0, 14.1, 16.2], [2.0, 11.66, 16.38], [2.0, 15.97, 16.38], [4.0, 9.22, 16.56], [2.0, 15.96, 19.12], [4.0, 13.52, 19.3], [4.0, 9.21, 19.3], [2.0, 11.07, 19.49], [0.0, 9.2, 22.03], [2.0, 15.38, 22.22], [2.0, 11.08, 22.23], [4.0, 12.95, 22.48], [2.0, 11.0, 24.96], [4.0, 8.62, 25.05], [3.99, 12.73, 25.26], [1.99, 14.72, 25.2], [3.99, 11.45, 40.61], [1.99, 12.85, 39.34], [1.99, 10.03, 39.34], [3.99, 8.57, 38.27], [1.99, 11.45, 37.04], [3.99, 12.89, 35.85], [3.99, 10.0, 35.86], [1.99, 8.58, 34.64], [3.99, 11.45, 33.49], [1.99, 12.86, 32.21], [1.99, 10.02, 32.29], [3.99, 8.57, 31.13], [1.99, 11.52, 29.8], [3.99, 12.79, 28.37], [3.99, 10.0, 28.85], [1.99, 8.56, 27.72], [3.99, 5.7, 40.61], [1.99, 7.11, 39.34], [1.99, 4.29, 39.34], [3.99, 2.83, 38.27], [1.99, 5.7, 37.04], [3.99, 7.15, 35.85], [3.99, 4.26, 35.86], [1.99, 2.83, 34.64], [3.99, 5.7, 33.49], [1.99, 7.13, 32.29], [1.99, 4.29, 32.22], [3.99, 2.84, 31.08], [1.99, 5.62, 29.8], [3.99, 7.13, 28.85], [3.99, 4.35, 28.37], [1.99, 2.76, 27.63], [3.99, 17.19, 40.61], [1.99, 1.37, 39.34], [1.99, 15.78, 39.34], [3.99, 14.32, 38.27], [1.99, 17.19, 37.04], [3.99, 1.4, 35.85], [3.99, 15.75, 35.86], [1.99, 14.32, 34.64], [3.99, 17.19, 33.49], [1.99, 1.41, 32.32], [1.99, 15.75, 32.33], [3.99, 14.32, 31.09], [1.99, 17.21, 29.98], [3.99, 1.38, 28.79], [3.99, 15.81, 28.84], [1.99, 14.42, 27.69]], "relaxed_positions_A": [[2.0, 8.48, 7.39], [0.01, 6.0, 7.39], [0.0, 1.61, 7.78], [2.0, 3.52, 7.74], [0.0, 1.72, 10.42], [2.0, 7.89, 10.5], [2.0, 3.64, 10.49], [4.0, 5.49, 10.67], [2.0, 3.63, 13.27], [4.0, 1.19, 13.46], [4.0, 5.49, 13.46], [2.0, 7.36, 13.64], [4.0, 5.49, 16.2], [2.0, 3.04, 16.38], [2.0, 7.35, 16.38], [4.0, 0.6, 16.56], [2.0, 7.34, 19.12], [4.0, 4.9, 19.3], [4.0, 0.59, 19.3], [2.0, 2.46, 19.49], [4.0, 0.55, 22.05], [2.0, 6.74, 22.18], [2.0, 2.4, 22.19], [4.0, 4.28, 22.35], [2.0, 2.41, 24.89], [4.0, 0.05, 25.57], [4.0, 4.39, 25.01], [2.0, 6.09, 25.21], [2.0, 17.09, 7.39], [0.01, 14.62, 7.39], [0.0, 10.22, 7.78], [2.0, 12.14, 7.74], [0.0, 10.34, 10.42], [2.0, 16.5, 10.5], [2.0, 12.26, 10.49], [4.0, 14.11, 10.67], [2.0, 12.24, 13.27], [4.0, 9.8, 13.46], [4.0, 14.11, 13.46], [2.0, 15.97, 13.64], [4.0, 14.1, 16.2], [2.0, 11.66, 16.38], [2.0, 15.97, 16.38], [4.0, 9.22, 16.56], [2.0, 15.96, 19.12], [4.0, 13.52, 19.3], [4.0, 9.21, 19.3], [2.0, 11.07, 19.49], [-0.0, 9.19, 22.03], [2.0, 15.37, 22.23], [2.0, 11.06, 22.23], [4.0, 12.91, 22.5], [2.0, 10.98, 24.96], [4.0, 8.52, 25.08], [4.0, 12.71, 25.26], [2.0, 14.7, 25.25], [4.0, 11.49, 40.76], [1.99, 12.9, 39.49], [1.99, 10.08, 39.49], [3.99, 8.62, 38.42], [2.0, 11.49, 37.19], [3.99, 12.93, 36.0], [4.0, 10.05, 36.01], [2.0, 8.62, 34.78], [4.0, 11.49, 33.64], [2.0, 12.89, 32.33], [2.0, 10.08, 32.46], [4.0, 8.66, 31.29], [2.0, 11.55, 29.89], [4.0, 12.8, 28.43], [4.0, 10.01, 28.98], [2.0, 8.6, 27.83], [4.0, 5.75, 40.76], [1.99, 7.15, 39.49], [1.99, 4.34, 39.49], [3.99, 2.87, 38.42], [2.0, 5.75, 37.19], [3.99, 7.19, 36.0], [4.0, 4.31, 36.01], [2.0, 2.88, 34.78], [4.0, 5.75, 33.64], [2.0, 7.19, 32.4], [2.0, 4.34, 32.44], [4.0, 2.89, 31.27], [2.0, 5.73, 30.03], [4.0, 7.16, 29.0], [4.0, 4.33, 28.91], [2.0, 2.91, 27.75], [4.0, 17.23, 40.76], [1.99, 1.41, 39.49], [1.99, 15.82, 39.49], [3.99, 14.36, 38.42], [2.0, 17.23, 37.19], [3.99, 1.45, 36.0], [4.0, 15.79, 36.01], [2.0, 14.36, 34.78], [4.0, 17.23, 33.64], [2.0, 1.43, 32.44], [2.0, 15.76, 32.41], [4.0, 14.34, 31.17], [2.0, 17.29, 30.06], [4.0, 1.51, 28.92], [4.0, 15.91, 28.96], [2.0, 14.44, 27.76]], "largest_force_eV_per_A": 0.054}, "run_times": ["structure search with the learned potential PET-MAD and D3 (104 atoms): 132 s on 16 vCPUs (AMD EPYC).", "r²SCAN+rVV10 potentials and edges of a bulk crystal in our DFT code (4 atoms): 6 s on 16 vCPUs (AMD EPYC).", "HSE06 band edges of a bulk crystal in our DFT code (4 atoms): 18 s on 16 vCPUs (AMD EPYC).", "r²SCAN+rVV10 relaxation of a slab in our DFT code, 3 runs (48 to 104 atoms): 42 to 847 s each on 16 vCPUs (AMD EPYC).", "r²SCAN+rVV10 single point of a slab in our DFT code, 3 runs (48 to 104 atoms): 42 to 291 s each on 16 vCPUs (AMD EPYC)."]}